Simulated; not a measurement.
{"material": "Pnma TiSi(001) on R-3m Bi₂GeTe₄(0001)", "family": "metals on semiconductors and insulators", "design": {"substrate": "Bi2GeTe4", "film": "TiSi", "fit": 1}, "method": "One abrupt interface between two stoichiometric slabs in vacuum, at 0 K, with the film strained to the substrate. Indices are on the axes of each space group's standard setting. Each crystal was relaxed beforehand in r²SCAN+rVV10 in VASP. The learned potential PET-MAD ranked its faces and endings, and with D3 chose the arrangement, and but for magnetic metals and some other magnets set the film's thinning and inner displacements and each slab's far face, which DFT holds as they are. r²SCAN+rVV10 in our DFT code (PAW, 480 eV, dipole correction) relaxed up to 6 Å on each side of the interface, and the same atoms of each slab alone, for up to three pairs of endings. The values are those of the pair with the highest work of separation less the cost of its two cuts, which is the potential's less what the bare slabs gain in DFT. Band edges are those of the unstrained bulk crystals in HSE06, plus any spin–orbit shift, lined up by the atoms' potentials in each slab's middle, and followed to the interface along any field there. The spin–orbit shifts of Bi₂GeTe₄ are HSE06's own, on that build. They're how far the whole zone's edges move, against the mean potential, when the coupling is turned on.", "check_against_measurements": {"summary": "The barriers were compared with published measurements on 249 pairs, whatever face was measured and with a pair's two barriers related by its measured gap, and were 0.45 eV off for electrons and 0.53 for holes (root mean square), with the largest misses on wide gaps. Their differences between two substrates under one metal beat predicting none, though for electrons only narrowly without the gaps of over 5 eV, but those between two metals on one substrate didn't: they were 0.44 eV off against 0.38, though 70% of those measured at 0.2 eV or more had the right sign. The works were compared with those of 62 pairs, mostly from liquid drops on ceramics or glass and then raised by 28% (the median by which the solid metals' calculated surface energies exceed their liquids' measured surface tensions), and were 0.76 J/m² too high on average, most of all on nitrides, SiC and diamond, and their differences were worse than predicting none (1.04 against 0.54 J/m²). The dipole is unchecked. Where two metals' barriers were calculated to differ by 0.65 eV or more, the measured difference was typically a third of that, so a ranking of metals is the calculation's, and may not hold in real contacts. The 25 electron barriers that were calculated at 0.6 eV or less, with 1.5 eV or more for holes, were 0.5 eV too low on average. About a fifth of the library was added after this comparison: most of its magnets, ordered alloys and semimetals, every crystal of over 24 atoms, and those with Pr, Nd or a noble gas. Eleven electron barriers with those metals, seven of them Cr's, were then 0.77 eV off, or 0.43 without Cr on BN, which was 2.2 eV too low. Three more were stopped unfinished.", "properties": {"electron barrier": {"bar": "missed, with an error in a change of substrate of 0.63 eV, against a bar of 0.40 and 1.31 for predicting no change", "least_change_taken_as_resolved": "0.65 eV"}, "hole barrier": {"bar": "missed, with an error in a change of substrate of 0.80 eV, against a bar of 0.40 and 1.71 for predicting no change", "least_change_taken_as_resolved": "0.8 eV"}}, "failed": {"a barrier's change between two metals on one substrate": "an error of 0.44 eV, against a bar of 0.40 and 0.38 for predicting no change", "work of separation": "an error in a change of 1.04 J/m², against a bar of 0.45 and 0.54 for predicting no change"}}, "known_limit": "Against measurements of liquid metals on crystals with a gap, this method's works of separation did worse than predicting no change. They are those of ideal, clean faces, and can be many times the measured ones, above all on diamond, SiC and nitrides. Our DFT code often warns that a k-mesh, which is shifted off Γ, lacks the crystal's symmetry. For 107 bulk crystals with that warning, the HSE06 gaps were within 0.1 eV of VASP's. Its effect on the slabs is untested.", "warnings": ["Nothing tests how far the two crystals would react in time, or whether this interface could be grown. Other faces, endings or oxygen contents can give very different values."], "caution": "Some of these results are doubtful; see the notes after them.", "substrate": {"formula": "Bi2GeTe4", "space_group": "R-3m", "lattice_lengths_A": [4.333, 4.333, 42.277], "face": "(0001)", "cells_in_the_ending": 1, "outer_planes_before_relaxing": "Te, Bi at 1.7 Å", "on_the_relaxed_bare_face": "each element's outermost atom lies at a depth of 0.0 Å for Te, 1.7 Å for Bi and 5.5 Å for Ge", "hse06_gap_eV": 0.11, "r2scan_rvv10_gap_without_spin_orbit_coupling_eV": 0.88, "spin_orbit_coupling_included": true, "bare_ionisation_energy_eV": 5.12, "bare_electron_affinity_eV": 5.01}, "film": {"formula": "TiSi", "space_group": "Pnma", "lattice_lengths_A": [6.5, 3.627, 4.988], "face": "(001)", "cells_in_the_ending": 1, "outer_planes_before_relaxing": "TiSi, TiSi at 1.2 Å, TiSi at 2.5 Å", "on_the_relaxed_bare_face": "each element's outermost atom lies at a depth of 0.0 Å for Si and 0.1 Å for Ti", "note": "The lattice lengths are the unstrained crystal's, and the bare levels the strained film's.", "bare_work_function_eV": 3.99}, "fit": "2 cells of TiSi(001) on 3 of Bi₂GeTe₄(0001), with [1-10] along [10-10], in 48.8 Å² and 82 atoms; the film is strained by +3.5% and +0.0% in the plane and −0.8% along its normal", "values": {"electron_barrier_eV": null, "hole_barrier_eV": null, "work_of_separation_J_per_m2": 0.81, "shortest_distance_across_A": 2.72, "interface_dipole_eV": null}, "standard_errors": {"electron_barrier_eV": null, "hole_barrier_eV": null, "interface_dipole_eV": null}, "definitions": {"electron_barrier_eV": "The substrate's conduction edge less the Fermi level.", "hole_barrier_eV": "The Fermi level less the substrate's valence edge.", "work_of_separation_J_per_m2": "The energy to part the interface into two relaxed slabs, with the film still strained.", "shortest_distance_across_A": "The shortest distance between an atom of the substrate and one of the film.", "interface_dipole_eV": "How far joining raises the film's levels against the substrate's, from where a common vacuum level puts them.", "standard_errors": "Rough allowances for tied endings, a field in a slab, charge in r²SCAN's bands or a semimetal's gap on the k-mesh. They aren't statistical, and leave out the method's own error."}, "search": ["the learned potential PET-MAD, with D3's dispersion, relaxed 32 placings, and has a work of separation of 0.99 J/m² for this one", "Bi₂GeTe₄ ends, before relaxing and in one cell of its face, in Te, Bi at 1.7 Å", "TiSi ends, before relaxing and in one cell of its face, in TiSi, TiSi at 1.2 Å, TiSi at 2.5 Å"], "other_endings": [], "bonding": "shortest distance across 2.72 Å (Ti–Te, the film's atom first); contacts within 1.17 times their covalent radii and 0.7 Å of both atoms' shortest: Ti–Te 8.2 per nm² at 2.72–3.15 Å, Si–Te 4.1 per nm² at 2.79–2.87 Å", "structure": {"cell_A": [[0.0, 7.504, 0.0], [-6.499, -3.752, 0.0], [0.0, 0.0, 51.84]], "symbols": "Te Bi Te Ge Te Bi Te Te Bi Te Ge Te Bi Te Te Bi Te Ge Te Bi Te Te Bi Te Ge Te Bi Te Te Bi Te Ge Te Bi Te Te Bi Te Ge Te Bi Te Ti Si Si Ti Ti Si Si Ti Ti Si Si Ti Ti Si Si Ti Ti Si Si Ti Ti Si Si Ti Ti Si Si Ti Ti Si Si Ti Ti Si Si Ti Ti Si Si Ti", "substrate_atoms": 42, "positions_from_the_learned_potential_A": [[-2.16, 1.25, 6.78], [-6.49, 3.75, 8.52], [-4.33, 2.5, 10.63], [-2.17, 1.25, 12.27], [-6.5, 3.75, 13.92], [-4.33, 2.5, 16.01], [-2.17, 1.25, 17.75], [-2.17, 3.75, 20.88], [-4.33, 2.5, 22.62], [-2.17, 1.25, 24.71], [-4.33, -0.0, 26.36], [-4.3, 2.42, 28.02], [-2.13, 1.23, 30.03], [-4.33, -0.09, 31.58], [-4.33, 5.0, 6.78], [-2.16, 3.75, 8.52], [-6.5, -1.25, 10.63], [-4.33, 5.0, 12.27], [-2.17, 3.75, 13.92], [-6.5, -1.25, 16.01], [-4.33, 5.0, 17.75], [-4.33, -0.0, 20.88], [-6.5, -1.25, 22.62], [-4.33, 5.0, 24.71], [0.0, 0.0, 26.36], [-6.45, -1.16, 28.09], [-4.45, 4.79, 30.14], [-0.07, 0.07, 32.15], [-6.5, 1.25, 6.78], [-4.33, 0.0, 8.52], [-2.16, -1.25, 10.63], [-6.5, 1.25, 12.27], [-4.33, -0.0, 13.92], [-2.17, 6.25, 16.01], [-6.5, 1.25, 17.75], [-0.0, 7.5, 20.88], [-2.17, 6.25, 22.62], [-6.5, 1.25, 24.71], [-2.17, 3.75, 26.36], [-2.24, -1.2, 28.1], [-0.13, 5.0, 30.08], [-2.17, 3.87, 32.21], [-2.78, 4.8, 44.97], [-5.24, -2.19, 45.06], [-3.58, 2.43, 44.14], [-1.04, 1.79, 43.95], [-4.76, 4.48, 42.64], [-2.23, 3.86, 42.61], [-0.62, 1.06, 41.55], [-3.15, 1.68, 41.51], [-2.68, 4.64, 40.21], [-5.21, -2.24, 40.14], [-3.59, 2.44, 39.09], [-1.06, 1.81, 39.02], [-4.78, 4.48, 37.74], [-2.25, 3.88, 37.67], [-0.6, 1.02, 36.59], [-3.11, 1.65, 36.63], [-2.65, 4.58, 35.23], [-5.18, -2.25, 35.15], [-3.61, 2.42, 34.23], [-1.09, 1.85, 34.13], [-6.03, 2.93, 44.97], [-1.99, -0.32, 45.06], [-0.33, 4.31, 44.14], [-4.29, -0.09, 43.95], [-1.51, 6.36, 42.64], [-5.48, 1.98, 42.61], [-3.87, -0.82, 41.55], [-6.4, -0.19, 41.51], [-5.93, 2.76, 40.21], [-1.96, -0.37, 40.14], [-0.34, 4.32, 39.09], [-4.31, -0.06, 39.04], [-1.51, 6.37, 37.74], [-5.49, 1.99, 37.65], [-3.85, -0.85, 36.66], [-6.38, -0.25, 36.65], [-5.92, 2.74, 35.19], [-1.96, -0.41, 35.15], [-0.28, 4.31, 34.26], [-4.35, 0.05, 34.26]], "relaxed_positions_A": [[-2.16, 1.25, 6.78], [-6.49, 3.75, 8.52], [-4.33, 2.5, 10.63], [-2.17, 1.25, 12.27], [-6.5, 3.75, 13.92], [-4.33, 2.5, 16.01], [-2.17, 1.25, 17.75], [-2.17, 3.75, 20.88], [-4.33, 2.5, 22.62], [-2.17, 1.25, 24.71], [-4.33, 0.0, 26.36], [-4.32, 2.47, 27.99], [-2.14, 1.25, 30.0], [-4.35, -0.06, 31.57], [-4.33, 5.0, 6.78], [-2.16, 3.75, 8.52], [-6.5, -1.25, 10.63], [-4.33, 5.0, 12.27], [-2.17, 3.75, 13.92], [-6.5, -1.25, 16.01], [-4.33, 5.0, 17.75], [-4.33, 0.0, 20.88], [-6.5, -1.25, 22.62], [-4.33, 5.0, 24.71], [0.0, 0.0, 26.36], [-6.47, -1.18, 28.01], [-4.4, 4.77, 30.16], [-0.07, 0.05, 32.04], [-6.5, 1.25, 6.78], [-4.33, 0.0, 8.52], [-2.16, -1.25, 10.63], [-6.5, 1.25, 12.27], [-4.33, 0.0, 13.92], [-2.17, 6.25, 16.01], [-6.5, 1.25, 17.75], [0.0, 7.5, 20.88], [-2.17, 6.25, 22.62], [-6.5, 1.25, 24.71], [-2.17, 3.75, 26.36], [-2.2, -1.17, 28.04], [-0.21, 4.93, 30.08], [-2.16, 3.83, 32.27], [-2.76, 4.74, 45.03], [-5.22, -2.25, 45.12], [-3.56, 2.37, 44.21], [-1.02, 1.73, 44.01], [-4.74, 4.42, 42.7], [-2.21, 3.8, 42.67], [-0.6, 1.0, 41.61], [-3.12, 1.62, 41.57], [-2.66, 4.58, 40.27], [-5.19, -2.3, 40.21], [-3.56, 2.38, 39.16], [-1.03, 1.75, 39.07], [-4.75, 4.43, 37.77], [-2.22, 3.81, 37.71], [-0.58, 0.97, 36.63], [-3.1, 1.59, 36.68], [-2.64, 4.54, 35.3], [-5.18, -2.29, 35.15], [-3.6, 2.38, 34.28], [-1.08, 1.82, 34.16], [-6.01, 2.87, 45.03], [-1.97, -0.38, 45.12], [-0.31, 4.25, 44.21], [-4.27, -0.15, 44.01], [-1.49, 6.3, 42.7], [-5.46, 1.92, 42.67], [-3.85, -0.88, 41.61], [-6.37, -0.25, 41.57], [-5.91, 2.7, 40.27], [-1.94, -0.43, 40.21], [-0.32, 4.26, 39.16], [-4.28, -0.12, 39.09], [-1.49, 6.31, 37.77], [-5.46, 1.93, 37.71], [-3.82, -0.92, 36.69], [-6.35, -0.3, 36.68], [-5.9, 2.67, 35.3], [-1.96, -0.43, 35.15], [-0.29, 4.27, 34.3], [-4.36, 0.01, 34.29]], "largest_force_eV_per_A": 0.019}, "notes_on_the_results": {"warnings": ["Spin–orbit coupling may close or invert Bi₂GeTe₄'s gap, so its edges may be out by a few tenths of an eV.", "The comparison with measurements had no search of the whole zone, and took every spin–orbit shift from r²SCAN, so it doesn't test how the edges of Bi₂GeTe₄ are found here."], "why_null": "Values of electron_barrier_eV, hole_barrier_eV and interface_dipole_eV that aren't known to be sound are left out."}, "run_times": ["structure search with the learned potential PET-MAD and D3 (82 atoms): 129 s on 16 vCPUs (AMD EPYC).", "r²SCAN+rVV10 potentials and edges of a bulk crystal in our DFT code (7 atoms): 7 s on 16 vCPUs (AMD EPYC).", "HSE06 band edges of a bulk crystal in our DFT code (7 atoms): 14 s on 16 vCPUs (AMD EPYC).", "r²SCAN+rVV10 relaxation of a slab in our DFT code, 3 runs (40 to 82 atoms): 46 to 321 s each on 16 vCPUs (AMD EPYC).", "r²SCAN+rVV10 single point of a slab in our DFT code, 3 runs (40 to 82 atoms): 63 to 189 s each on 16 vCPUs (AMD EPYC, Intel Xeon).", "HSE06 band edges of Bi₂GeTe₄, at listed points and over the zone, in our DFT code (7 atoms): 21 s on 16 vCPUs (Intel Xeon).", "HSE06 band edges of Bi₂GeTe₄ over the zone, without and with spin–orbit coupling, each started from r²SCAN, in our DFT code (7 atoms): 93 s on 16 vCPUs (Intel Xeon)."]}